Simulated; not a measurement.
{"formula": "Bi2CmO4I", "space_group": "P4/mmm", "property": "effective masses", "method": {"name": "r²SCAN without spin–orbit coupling or phonons, as the bare bands' conductivity masses, averaged over each edge's carriers at 300 K", "program": "The DFT code and BoltzTraP2 26.3.1", "known_error": "We have no test on magnets or on f bands, whose masses depend strongly on the functional."}, "notes": ["A carrier's mass is the harmonic mean over directions.", "The distance to the next band is the least at one k-point, among the states within 0.1 eV of the edge.", "The moments are held in their order, which a real crystal may have lost at 300 K. Another order, even of nearly the same energy, can halve or double a heavy mass.", "Values are capped at 50 mₑ. A heavier mass is only rough, and the interpolation's noise can make it far too light.", "In reality an actinide's 5f bands are much changed by spin–orbit coupling and by correlation, which are left out, so the figures for any edge that is made of them are only a rough guide.", "The remaining notes are on the crystal's structure and ground state.", "Nearly all the compounds of Cm from which the hull is built are copies of like elements' compounds, so a missing competing phase is likelier than usual.", "The ground state's two gaps alone don't show whether spin–orbit coupling has inverted the bands.", "With spin–orbit coupling a gap in r²SCAN is usually too narrow, unless the bands are inverted, so it needn't be nearer the real one than the gap without.", "r²SCAN can choose the wrong magnetic order, or give one to a crystal that really has none."], "caution": "Some of these results are doubtful; see the notes after them.", "structure": {"cell": {"a": 3.965, "c": 9.748}, "sites": [["Bi", "2g", 0, 0, 0.2582], ["Cm", "1c", 0.5, 0.5, 0], ["O", "4i", 0, 0.5, 0.1487], ["I", "1d", 0.5, 0.5, 0.5]], "relaxed_in": "r²SCAN", "starting_structure": "a guess, made by putting other elements into another crystal's structure, with its cell estimated from like compounds, by learned potentials and a fit to DFT's volumes"}, "values": {"electron_mass_mₑ": 0.24, "electron_masses_by_direction_mₑ": {"in the ab plane": 0.19, "along c": 0.55}, "electron_density_of_states_mass_mₑ": 0.26, "effective_density_of_conduction_states_at_300_K_per_cm3": 3.4e+18, "distance_to_the_next_conduction_band_of_its_spin_eV": 1.6, "hole_mass_mₑ": 2.1, "hole_masses_by_direction_mₑ": {"in the ab plane": 1.4, "along c": "over 50"}, "hole_density_of_states_mass_mₑ": 3.2, "effective_density_of_valence_states_at_300_K_per_cm3": 1.4e+20, "distance_to_the_next_valence_band_of_its_spin_eV": 0.63}, "ground_state": {"method": "r²SCAN", "program": "dft", "energy_above_hull_meV_per_atom": 0, "magnetic_order": "antiferromagnetic"}, "notes_on_the_results": {"notes": ["Spin–orbit coupling, which is left out, takes much of r²SCAN's gap, so the real masses may be far from these, and even several times lighter.", "Holes: 1.39 mₑ in the ab plane and 5800 along c, with a harmonic mean of 2.09. Their density-of-states mass, with all bands and valleys, is 3.16 mₑ. At the edge's own wavevector, the next band of its spin lies 0.77 eV lower. Among the states within 0.1 eV of the edge, that vertical distance falls to about 0.63 eV.", "HSE06 puts a band edge in another valley, so the masses may differ from these.", "The gap of these bands, 0.98 eV, is well under HSE06's, 2.07, so a light band's mass is probably too light.", "The magnetic cell is twice as large as the crystal's primitive cell. That folds the bands, so the next band can be the same one, brought from another wavevector.", "The remaining notes are on the crystal's structure and ground state.", "At its size, the gap in r²SCAN is typically 20 to 40% too narrow, by our tests, and can be under half the real one."]}, "run_times": {"this_property": ["r²SCAN single point with band energies, 6 runs (16 atoms, 128 k-points, spin-polarised): from 39 s (bands at 67 k-points) to 1.8 min (bands at 320 k-points) on 16 vCPUs (Intel Xeon), summing to 7.0 min.", "BoltzTraP2, band interpolation and Boltzmann transport (16 atoms, 4 bands, 201 irreducible k-points): 6 s on 4 vCPUs (Intel Xeon).", "Together these used 1.9 vCPU-hours."]}}